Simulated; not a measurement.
{"material": "I4/mmm Hf₃Te₂(001) on P4₂/mcm AgTaF₆(001)", "family": "metals on semiconductors and insulators", "design": {"substrate": "AgTaF6", "film": "Hf3Te2", "fit": 1}, "method": "One abrupt interface between two stoichiometric slabs in vacuum, at 0 K, with the film strained to the substrate. Indices are on the axes of each space group's standard setting. Each crystal was relaxed beforehand in r²SCAN+rVV10 in VASP. The learned potential PET-MAD ranked its faces and endings, and with D3 chose the arrangement, and but for magnetic metals and some other magnets set the film's thinning and inner displacements and each slab's far face, which DFT holds as they are. r²SCAN+rVV10 in our DFT code (PAW, 480 eV, dipole correction) relaxed up to 6 Å on each side of the interface, and the same atoms of each slab alone, for up to three pairs of endings. The values are those of the pair with the highest work of separation less the cost of its two cuts, which is the potential's less what the bare slabs gain in DFT. Band edges are those of the unstrained bulk crystals in HSE06, plus any spin–orbit shift from r²SCAN in VASP, lined up by the atoms' potentials in each slab's middle, and followed to the interface along any field there.", "check_against_measurements": {"summary": "The barriers were compared with published measurements on 249 pairs, whatever face was measured and with a pair's two barriers related by its measured gap, and were 0.45 eV off for electrons and 0.53 for holes (root mean square), with the largest misses on wide gaps. Their differences between two substrates under one metal beat predicting none, though for electrons only narrowly without the gaps of over 5 eV, but those between two metals on one substrate didn't: they were 0.44 eV off against 0.38, though 70% of those measured at 0.2 eV or more had the right sign. The works were compared with those of 62 pairs, mostly from liquid drops on ceramics or glass and then raised by 28% (the median by which the solid metals' calculated surface energies exceed their liquids' measured surface tensions), and were 0.76 J/m² too high on average, most of all on nitrides, SiC and diamond, and their differences were worse than predicting none (1.04 against 0.54 J/m²). The dipole is unchecked. Where two metals' barriers were calculated to differ by 0.65 eV or more, the measured difference was typically a third of that, so a ranking of metals is the calculation's, and may not hold in real contacts. The 25 electron barriers that were calculated at 0.6 eV or less, with 1.5 eV or more for holes, were 0.5 eV too low on average. About a fifth of the library was added after this comparison: most of its magnets, ordered alloys and semimetals, every crystal of over 24 atoms, and those with Pr, Nd or a noble gas. Eleven electron barriers with those metals, seven of them Cr's, were then 0.77 eV off, or 0.43 without Cr on BN, which was 2.2 eV too low. Three more were stopped unfinished.", "properties": {"electron barrier": {"bar": "missed, with an error in a change of substrate of 0.63 eV, against a bar of 0.40 and 1.31 for predicting no change", "least_change_taken_as_resolved": "0.65 eV"}, "hole barrier": {"bar": "missed, with an error in a change of substrate of 0.80 eV, against a bar of 0.40 and 1.71 for predicting no change", "least_change_taken_as_resolved": "0.8 eV"}}, "failed": {"a barrier's change between two metals on one substrate": "an error of 0.44 eV, against a bar of 0.40 and 0.38 for predicting no change", "work of separation": "an error in a change of 1.04 J/m², against a bar of 0.45 and 0.54 for predicting no change"}}, "warnings": ["Nothing tests how far the two crystals would react in time, or whether this interface could be grown. Other faces, endings or oxygen contents can give very different values."], "caution": "Some of these results are doubtful; see the notes after them.", "substrate": {"formula": "AgTaF6", "space_group": "P4_2/mcm", "lattice_lengths_A": [4.951, 4.951, 9.277], "face": "(001)", "cells_in_the_ending": 2, "outer_planes_before_relaxing": "Ag, F₄ at 1.0 Å, Ta₂F₄ at 2.3 Å", "on_the_relaxed_bare_face": "each element's outermost atom lies at a depth of 0.0 Å for F, 0.3 Å for Ag and 1.5 Å for Ta", "hse06_gap_eV": 5.2, "r2scan_rvv10_gap_without_spin_orbit_coupling_eV": 3.81, "spin_orbit_coupling_included": true, "bare_ionisation_energy_eV": 8.25, "bare_electron_affinity_eV": 3.05}, "film": {"formula": "Hf3Te2", "space_group": "I4/mmm", "lattice_lengths_A": [3.68, 3.68, 18.276], "face": "(001)", "cells_in_the_ending": 1, "outer_planes_before_relaxing": "Te, Hf at 1.3 Å", "on_the_relaxed_bare_face": "each element's outermost atom lies at a depth of 0.0 Å for Te and 1.4 Å for Hf", "note": "The lattice lengths are the unstrained crystal's, and the bare levels the strained film's.", "bare_work_function_eV": 4.02}, "fit": "4 cells of Hf₃Te₂(001) on 2 of AgTaF₆(001), with [1-10] along [100], in 49.0 Å² and 104 atoms; the film is strained by −4.9% and −4.9% in the plane and +3.2% along its normal", "values": {"electron_barrier_eV": 2.04, "hole_barrier_eV": 3.16, "work_of_separation_J_per_m2": 0.52, "shortest_distance_across_A": 2.8, "interface_dipole_eV": -1.07}, "standard_errors": {}, "definitions": {"electron_barrier_eV": "The substrate's conduction edge less the Fermi level.", "hole_barrier_eV": "The Fermi level less the substrate's valence edge.", "work_of_separation_J_per_m2": "The energy to part the interface into two relaxed slabs, with the film still strained.", "shortest_distance_across_A": "The shortest distance between an atom of the substrate and one of the film.", "interface_dipole_eV": "How far joining raises the film's levels against the substrate's, from where a common vacuum level puts them."}, "search": ["the learned potential PET-MAD, with D3's dispersion, relaxed 32 placings, and has a work of separation of 0.53 J/m² for this one", "AgTaF₆(001) is made neutral by a partly filled outer plane, and ends, before relaxing and in 2 cells of its face, in Ag, F₄ at 1.0 Å, Ta₂F₄ at 2.3 Å", "Hf₃Te₂ ends, before relaxing and in one cell of its face, in Te, Hf at 1.3 Å"], "other_endings": [], "bonding": "shortest distance across 2.80 Å (Te–Ag, the film's atom first); contacts within 1.17 times their covalent radii and 0.7 Å of both atoms' shortest: Te–Ag 4.1 per nm² at 2.80–2.83 Å", "structure": {"cell_A": [[4.951, 0.0, 0.0], [0.0, 9.902, 0.0], [0.0, 0.0, 50.4]], "symbols": "Ag F F F F Ta F F Ta F F F F F F Ag Ag F F F F Ta F F Ta F F F F F F Ag Ag F F F F Ta F F Ta F F F F F F Ag Ag F F F F Ta F F Ta F F F F F F Ag Te Hf Hf Hf Te Te Hf Hf Hf Te Te Hf Hf Hf Te Te Hf Hf Hf Te Te Hf Hf Hf Te Te Hf Hf Hf Te Te Hf Hf Hf Te Te Hf Hf Hf Te", "substrate_atoms": 64, "positions_from_the_learned_potential_A": [[4.94, 9.87, 7.68], [3.44, 8.21, 7.64], [1.56, 6.42, 7.74], [3.38, 3.41, 7.75], [1.52, 1.6, 7.67], [2.57, 7.23, 9.08], [1.3, 8.68, 9.24], [3.93, 5.93, 9.16], [2.38, 2.61, 9.1], [1.01, 3.9, 9.17], [3.67, 1.17, 9.26], [1.63, 6.36, 10.47], [3.62, 8.28, 10.31], [1.35, 1.55, 10.34], [3.32, 3.49, 10.48], [4.92, 9.88, 11.49], [4.94, 4.94, 11.46], [1.52, 8.39, 12.45], [3.44, 6.47, 12.45], [1.52, 3.44, 12.45], [3.44, 1.52, 12.45], [2.48, 7.43, 13.79], [3.83, 8.78, 13.79], [1.12, 6.07, 13.79], [2.48, 2.48, 13.79], [3.83, 3.83, 13.79], [1.12, 1.12, 13.79], [3.44, 6.47, 15.13], [1.52, 8.39, 15.13], [3.44, 1.52, 15.13], [1.52, 3.44, 15.13], [0.0, 0.0, 16.11], [0.0, 4.95, 16.11], [3.44, 8.39, 17.09], [1.52, 6.47, 17.09], [3.44, 3.44, 17.09], [1.52, 1.52, 17.09], [2.48, 7.43, 18.43], [1.12, 8.78, 18.43], [3.83, 6.07, 18.43], [2.48, 2.48, 18.43], [1.12, 3.83, 18.43], [3.83, 1.12, 18.43], [1.54, 6.42, 19.76], [3.38, 8.35, 19.84], [1.61, 1.51, 19.83], [3.44, 3.45, 19.76], [4.81, 0.13, 20.6], [4.76, 5.15, 20.77], [1.09, 8.28, 21.68], [3.27, 6.58, 21.99], [1.41, 3.54, 21.74], [3.63, 1.8, 21.84], [2.16, 7.65, 23.11], [3.39, 9.07, 22.96], [0.95, 6.13, 23.17], [2.38, 2.54, 23.04], [3.57, 4.07, 23.17], [1.2, 1.09, 22.83], [3.08, 6.88, 24.63], [1.09, 8.54, 24.4], [3.25, 1.78, 24.54], [1.24, 3.37, 24.36], [4.75, 5.09, 24.99], [0.56, 9.25, 42.76], [3.03, 9.25, 41.37], [0.56, 9.24, 39.64], [3.03, 9.25, 37.88], [0.55, 9.25, 36.49], [3.03, 9.25, 33.38], [0.55, 9.25, 31.99], [3.02, 9.25, 30.23], [0.55, 9.26, 28.48], [3.03, 9.25, 27.08], [0.56, 4.29, 42.76], [3.03, 4.29, 41.37], [0.56, 4.29, 39.64], [3.03, 4.3, 37.88], [0.55, 4.3, 36.49], [3.03, 4.29, 33.38], [0.55, 4.3, 31.99], [3.02, 4.29, 30.24], [0.54, 4.29, 28.48], [3.0, 4.28, 27.09], [3.03, 1.82, 42.76], [0.56, 1.82, 41.37], [3.03, 1.82, 39.64], [0.56, 1.82, 37.88], [3.03, 1.82, 36.49], [0.55, 1.82, 33.38], [3.03, 1.82, 31.99], [0.56, 1.82, 30.24], [3.03, 1.81, 28.48], [0.55, 1.82, 27.09], [3.03, 6.77, 42.76], [0.56, 6.77, 41.37], [3.03, 6.77, 39.64], [0.56, 6.77, 37.88], [3.03, 6.77, 36.49], [0.55, 6.77, 33.38], [3.03, 6.77, 31.99], [0.57, 6.77, 30.24], [3.04, 6.78, 28.49], [0.57, 6.79, 27.11]], "relaxed_positions_A": [[4.94, 9.87, 7.68], [3.44, 8.21, 7.64], [1.56, 6.42, 7.74], [3.38, 3.41, 7.75], [1.52, 1.6, 7.67], [2.57, 7.23, 9.08], [1.3, 8.68, 9.24], [3.93, 5.93, 9.16], [2.38, 2.61, 9.1], [1.01, 3.9, 9.17], [3.67, 1.17, 9.26], [1.63, 6.36, 10.47], [3.62, 8.28, 10.31], [1.35, 1.55, 10.34], [3.32, 3.49, 10.48], [4.92, 9.88, 11.49], [4.94, 4.94, 11.46], [1.52, 8.39, 12.45], [3.44, 6.47, 12.45], [1.52, 3.44, 12.45], [3.44, 1.52, 12.45], [2.48, 7.43, 13.79], [3.83, 8.78, 13.79], [1.12, 6.07, 13.79], [2.48, 2.48, 13.79], [3.83, 3.83, 13.79], [1.12, 1.12, 13.79], [3.44, 6.47, 15.13], [1.52, 8.39, 15.13], [3.44, 1.52, 15.13], [1.52, 3.44, 15.13], [0.0, 0.0, 16.11], [0.0, 4.95, 16.11], [3.44, 8.39, 17.09], [1.52, 6.47, 17.09], [3.44, 3.44, 17.09], [1.52, 1.52, 17.09], [2.48, 7.43, 18.43], [1.12, 8.78, 18.43], [3.83, 6.07, 18.43], [2.48, 2.48, 18.43], [1.12, 3.83, 18.43], [3.83, 1.12, 18.43], [1.53, 6.41, 19.73], [3.39, 8.36, 19.81], [1.6, 1.51, 19.81], [3.45, 3.46, 19.72], [4.81, 0.13, 20.67], [4.8, 5.11, 20.82], [1.09, 8.23, 21.63], [3.25, 6.55, 21.91], [1.45, 3.55, 21.7], [3.67, 1.87, 21.82], [2.18, 7.63, 23.07], [3.4, 9.04, 22.83], [0.96, 6.11, 23.19], [2.39, 2.55, 23.04], [3.54, 4.09, 23.24], [1.26, 1.07, 22.72], [3.16, 6.88, 24.55], [1.14, 8.55, 24.34], [3.24, 1.74, 24.52], [1.16, 3.31, 24.31], [4.8, 5.07, 25.1], [0.55, 9.26, 42.87], [3.02, 9.26, 41.49], [0.55, 9.26, 39.75], [3.02, 9.27, 37.99], [0.55, 9.27, 36.6], [3.02, 9.26, 33.5], [0.55, 9.27, 32.11], [3.02, 9.26, 30.32], [0.55, 9.28, 28.56], [3.03, 9.27, 27.14], [0.55, 4.31, 42.87], [3.02, 4.31, 41.49], [0.55, 4.31, 39.75], [3.02, 4.31, 37.99], [0.55, 4.31, 36.6], [3.02, 4.31, 33.5], [0.55, 4.31, 32.11], [3.01, 4.31, 30.31], [0.53, 4.32, 28.53], [2.98, 4.3, 27.13], [3.02, 1.84, 42.87], [0.55, 1.84, 41.49], [3.02, 1.84, 39.75], [0.55, 1.84, 37.99], [3.02, 1.84, 36.6], [0.54, 1.84, 33.5], [3.02, 1.84, 32.11], [0.55, 1.85, 30.32], [3.02, 1.83, 28.55], [0.54, 1.84, 27.15], [3.02, 6.79, 42.87], [0.55, 6.79, 41.49], [3.02, 6.79, 39.75], [0.55, 6.79, 37.99], [3.02, 6.79, 36.6], [0.54, 6.79, 33.5], [3.02, 6.79, 32.11], [0.55, 6.79, 30.32], [3.04, 6.79, 28.55], [0.58, 6.83, 27.15]], "largest_force_eV_per_A": 0.07}, "notes_on_the_results": {"known_limit": "Against measurements of liquid metals on crystals with a gap, this method's works of separation did worse than predicting no change. They are those of ideal, clean faces, and can be many times the measured ones, above all on diamond, SiC and nitrides. ", "warnings": ["AgTaF₆'s bare levels, and so the dipole, are those of its partly filled plane, and may be far from a real surface's. So may the line-up, where the crystals hardly bond.", "Alone, the slab of AgTaF₆ has rearranged, moving an atom of F by 1.2 Å. Its bare levels are that slab's, and the work is measured against it."]}, "run_times": ["structure search with the learned potential PET-MAD and D3 (104 atoms): 280 s on 16 vCPUs (AMD EPYC).", "r²SCAN+rVV10 potentials and edges of a bulk crystal in our DFT code (16 atoms): 7 s on 16 vCPUs (AMD EPYC).", "HSE06 band edges of a bulk crystal in our DFT code (16 atoms): 9 s on 16 vCPUs (AMD EPYC).", "r²SCAN+rVV10 relaxation of a slab in our DFT code, 3 runs (40 to 104 atoms): 56 to 1,305 s each on 16 vCPUs (Intel Xeon).", "r²SCAN+rVV10 single point of a slab in our DFT code, 3 runs (40 to 104 atoms): 170 to 437 s each on 16 vCPUs (Intel Xeon)."]}